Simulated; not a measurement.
{"film": "amorphous InGaZnO₄ of low density (4.75 g/cm³)", "defect": "one added Cl", "series": "Added Cl atoms in amorphous InGaZnO₄ of low density (4.75 g/cm³), from site to site", "method": "Plane-wave PAW DFT in our DFT code, at the one k-point (¼, ¼, ¼) and at the film's own fixed lattice. r²SCAN found the structures, with the middle of a smooth cutoff at 330 eV in the searches and then at 540 eV. HSE06, DD-PBE0 and HISS are single points at those structures, at 510 eV. DD-PBE0 has 1/ε∞ = 0.337 of exact exchange, by the film's calculated ε∞, and HISS is a double range-separated hybrid. An even number of electrons was relaxed without spin, and then tested for a lower magnetic state in r²SCAN, but not in the hybrids. \"HSE06, relaxed\" is no single point, but has each structure converged again in HSE06. At each charge DFT relaxed starting structures about the site. Where a first round of those gave a form of the wanted sort, with an even number of electrons, a learned potential proposed more. The lowest form of that sort was taken, which needn't be the lowest in the cell. Where hops were searched, it then settled, step by step, into any lower minimum that it reaches with its charge kept, either over less than 0.2 eV or, if that minimum is no hop away, by a way no higher than its lowest hop. The film wasn't annealed about it. Only the ion Cl⁻ was searched, between the film's atoms or in the place of an O that it pushes out. The first starts lay within about 3.5 Å of the chosen O, and were followed wherever they relaxed to. A hop moves the defect by over 1.5 Å, or changes which anions are bonded to each other. It keeps its charge all the way, and in r²SCAN has a barrier back of at least 0.15 eV. Ways on which the charge leaves for a band weren't aimed at, and don't count. A move of under 2.5 Å counts only if the ion both loses a metal and gains one. Changing places with an O was hardly searched. A hop may only cross the void that it's in, and leaving that can take several times as much, so the lowest doesn't show how mobile it is. A hop's barrier is r²SCAN's highest saddle over the start, with no zero-point energy or correction for images. Where it has several, those within 0.1 eV of that one were tested too, and some lower ones, as where its prefactor is large. Its rate adds the waiting time over any of them that lengthens the wait by a quarter or more in some method. An untested one may still be the slowest. A rate is along that one way, and counts no time in any minimum but the start. A hop's end may fall further. A single hop may be undone, so these aren't the activation energies of diffusion. Climbing-image nudged elastic bands (NEBs) ran towards the likeliest neighbouring minima. A saddle was sought at each hump, and any that converged was relaxed down both sides, until saddles, or NEBs with no hump, joined the two ends, or a few rounds had run. The lowest hops found are given, with each sort of end in turn. Rates are from harmonic transition-state theory with quantum modes and no thermal expansion, times Skodje and Truhlar's tunnelling factor for a parabolic barrier. A prefactor is one saddle's rate divided by exp(−barrier/kT), so it includes the zero-point energy, which the barrier leaves out. Every method's rate has r²SCAN's prefactor, in which any other mode within 15 cm⁻¹ of zero counts as 15. The modes are the whole cell's, at the lower cutoff. Structures and charges are r²SCAN's. A way that was still unjoined after a few rounds of NEBs was dropped, unless those put it under every joined hop, in which case more were run. In, Ga and Zn count as bonded to O, F or N within 2.65, 2.35 and 2.5 Å, and to Cl within 0.35 more. Two anions are bonded within 2.1 Å, or 2.3 with Cl. A metal's count of O leaves out an added O₂. Its bond to O is broken or made if it passes that length by 0.15 Å on both sides.", "film's_making": "The film is modelled by 8 cubic, periodic and stoichiometric cells of 168 atoms, with no surface and no hydrogen of their own. A learned potential cooled each from a melt, at 10 K/ps from 1,900 to 700 K, in a swollen box that it then released, which left it less dense, with wider voids. r²SCAN relaxed the cells to zero pressure, though a cube keeps a shear stress of about 1 GPa, and aged them: it put a vacancy (neutral, and +2) or a proton at each O, or a hydride beside each metal atom, relaxed, undid that and relaxed again, and kept any form that was over 0.04 eV lower with no O–O or metal–metal bond. A wider search can still find lower ones. A sputtered or ALD film isn't made so, and its structure may differ.", "known_errors": "At 14 sites of seven such defects in two compositions, r²SCAN's search was repeated with about twice the starts and paths. Two, of F and Cl in an O's place, found lower starts and hadn't ended. Of the others' 14 lowest barriers, eight stayed within 0.05 eV, and six fell, by 3 to 23%, so a lower hop is often missed. Converged again in cells four times as large, in r²SCAN at the lower cutoff, 13 barriers moved by 0.06 eV (root mean square; 4% of their mean), and one of them by about 20%. Another, which moves 26 atoms, didn't converge there. At the same structures, 94 r²SCAN barriers, none of them O₂'s, differed in VASP by 0.05 eV (root mean square; 4% of their mean), and the oxide ion's by 9%. Against the RPA at the same structures, 131 barriers of F, Cl, N₂ and the oxide ion differed by 8% in r²SCAN, 4% in HSE06, 5% in DD-PBE0 and 14% in HISS (root mean squares, over their mean of 1.3 eV). These defects' prefactors weren't tested, and nor was the harmonic approximation.", "lab_check": "We know of no measured barrier or rate that is surely this defect's, so these values are unchecked.", "cell": {"atoms": "In24 Ga24 Zn24 O96", "side_Å": 13.91, "film's_density_g/cm³": 4.75}, "site": "cell 2, site 135, an O that was chosen at random, apart from its cell's others", "charges": [{"charge": "−1", "start": {"it_is": "a chloride ion", "its_anions": [{"atom": "Cl", "its_metals_(and_how_many_O_each_has)": "Zn at 2.42 Å (3 O), In at 2.66 Å (4 O)", "Bader_charge_e": -0.67}]}, "search": "63 relaxations at neighbouring places, 17 NEBs and 20 saddles, some of which may be the same", "hops": [{"hop": "Cl moves to another place", "its_move_Å": 3.38, "its_metals": {"kept": "none", "lost": "InZn", "gained": "In2"}, "saddles_on_the_way": 4, "film's_change": {"furthest_move": "Cl by 3.38 Å", "move_over_0.5_Å": "1 Cl, 5 O, 1 In and 1 Zn", "bonds_broken": "1 In–O", "bonds_made": "2 In–O and 2 Zn–O"}, "saddle": {"its_unstable_mode_moves_most": "Cl", "its_anions": [{"atom": "Cl", "its_metals_(and_how_many_O_each_has)": "In at 2.56 Å (4 O)", "Bader_charge_e": -0.7}], "atoms_within_3.5_Å_of_the_moving_Cl_xyz": "Cl 0.00 0.00 0.00; In -0.36 -2.33 0.99; O -1.32 -1.09 2.43; In -0.82 0.92 2.89; O 1.54 -2.90 0.37; O -3.24 0.63 0.51", "imaginary_wavenumber_cm⁻¹": 70}, "end": {"it_is": "a chloride ion", "its_anions": [{"atom": "Cl", "its_metals_(and_how_many_O_each_has)": "In at 2.69 Å (4 O), In at 2.71 Å (4 O)", "Bader_charge_e": -0.68}]}, "end_over_the_start_eV": {"r²SCAN": -0.12, "HSE06": 0.1, "DD-PBE0": 0.1, "HISS": 0.15, "HSE06, relaxed": 0.1}, "barrier_eV": {"r²SCAN": 0.31, "HSE06": 0.48, "DD-PBE0": 0.48, "HISS": 0.53, "HSE06, relaxed": 0.48}, "barrier's_range_across_methods": {"eV": 0.22, "percent_of_their_mean": 48}, "zero-point_change_eV": 0.01, "rates": {"100 °C": {"prefactor_THz": 0.27, "log10_of_the_rate_per_second": {"r²SCAN": 7.3, "HSE06": 5.0, "DD-PBE0": 5.0, "HISS": 4.3, "HSE06, relaxed": 5.0}, "range_in_decades": 3.0}, "250 °C": {"prefactor_THz": 0.26, "log10_of_the_rate_per_second": {"r²SCAN": 8.5, "HSE06": 6.8, "DD-PBE0": 6.8, "HISS": 6.4, "HSE06, relaxed": 6.8}, "range_in_decades": 2.1}, "400 °C": {"prefactor_THz": 0.26, "log10_of_the_rate_per_second": {"r²SCAN": 9.1, "HSE06": 7.8, "DD-PBE0": 7.8, "HISS": 7.5, "HSE06, relaxed": 7.8}, "range_in_decades": 1.6}}}, {"hop": "Cl moves to another place", "its_move_Å": 4.01, "its_metals": {"kept": "none", "lost": "InZn", "gained": "Ga"}, "saddles_on_the_way": 2, "film's_change": {"furthest_move": "Cl by 4.01 Å", "move_over_0.5_Å": "1 Cl, 4 O, 1 Zn and 1 In", "bonds_broken": "1 In–O", "bonds_made": "3 In–O and 1 Zn–O"}, "saddle": {"its_unstable_mode_moves_most": "Cl", "its_anions": [{"atom": "Cl", "its_metals_(and_how_many_O_each_has)": "none", "Bader_charge_e": -0.72}], "atoms_within_3.5_Å_of_the_moving_Cl_xyz": "Cl 0.00 0.00 0.00; Ga -1.61 1.93 -1.10; Zn 1.67 0.00 2.32; O -1.93 2.26 0.65; In 3.10 0.51 -0.64; O -0.09 2.51 -2.04; O 2.98 -0.71 1.14; O 2.25 2.38 -0.09; O 2.71 -1.32 -1.57; Zn 0.85 3.08 1.13; O 1.11 1.83 2.67", "imaginary_wavenumber_cm⁻¹": 110}, "end": {"it_is": "a chloride ion", "its_anions": [{"atom": "Cl", "its_metals_(and_how_many_O_each_has)": "Ga at 2.24 Å (4 O)", "Bader_charge_e": -0.67}]}, "end_over_the_start_eV": {"r²SCAN": 0.22, "HSE06": 0.38, "DD-PBE0": 0.34, "HISS": 0.37, "HSE06, relaxed": 0.38}, "barrier_eV": {"r²SCAN": 0.66, "HSE06": 0.93, "DD-PBE0": 0.93, "HISS": 1.0, "HSE06, relaxed": 0.93}, "barrier's_range_across_methods": {"eV": 0.34, "percent_of_their_mean": 38}, "zero-point_change_eV": 0.01, "rates": {"100 °C": {"prefactor_THz": 0.17, "log10_of_the_rate_per_second": {"r²SCAN": 2.4, "HSE06": -1.3, "DD-PBE0": -1.3, "HISS": -2.2, "HSE06, relaxed": -1.4}, "range_in_decades": 4.6}, "250 °C": {"prefactor_THz": 0.16, "log10_of_the_rate_per_second": {"r²SCAN": 4.9, "HSE06": 2.2, "DD-PBE0": 2.3, "HISS": 1.6, "HSE06, relaxed": 2.2}, "range_in_decades": 3.3}, "400 °C": {"prefactor_THz": 0.15, "log10_of_the_rate_per_second": {"r²SCAN": 6.3, "HSE06": 4.2, "DD-PBE0": 4.2, "HISS": 3.7, "HSE06, relaxed": 4.2}, "range_in_decades": 2.5}}}], "notes": ["While its hops were searched, it settled 0.11 eV under the first search's lowest form, in r²SCAN, and they start from there.", "r²SCAN's search also met a minimum 0.84 eV under the start, with the defect 7.4 Å away and 6 of the atoms moved by over 0.5 Å."]}], "note_on_the_runs": "A run of rough relaxations has up to four, with the time of all and the steps of the longest.", "run_times": ["rough r²SCAN relaxations of a search, in our DFT code, 18 runs (169 atoms): 161 to 2,154 s each on 4 vCPUs (AMD EPYC, Intel Xeon).", "rough r²SCAN bands, with their saddles and descents, in our DFT code, 17 runs (169 atoms): 211 to 15,353 s each on 4 vCPUs (AMD EPYC, Intel Xeon).", "r²SCAN saddle search and single point, in our DFT code, 2 runs (169 atoms): 344 to 418 s each on 8 vCPUs (AMD EPYC).", "single points in HSE06, DD-PBE0, HISS, with the search for lower states, in our DFT code, 4 runs (169 atoms): 47 to 50 s each on one H100.", "HSE06 saddle search and single point, in our DFT code, 2 runs (169 atoms): 40 to 44 s each on one H100.", "r²SCAN relaxation and single point, in our DFT code, 2 runs (169 atoms): 282 to 355 s each on 8 vCPUs (AMD EPYC).", "HSE06 relaxation and single point, in our DFT code, 2 runs (169 atoms): 35 to 38 s each on one H100.", "the whole cell's rough r²SCAN force constants, by finite differences, in our DFT code, 4 runs (169 atoms): 222 to 273 s each on one H100.", "single points in r²SCAN, HSE06, DD-PBE0, HISS, with the search for lower states, in our DFT code, 2 runs (169 atoms): 48 to 51 s each on one H100."]}